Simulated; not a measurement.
{"material": "P4₂/mnm TiO₂(100) on C2/m Zn₂V₂O₇(111)", "family": "junctions of semiconductors and insulators", "design": {"substrate": "Zn2V2O7", "film": "TiO2", "fit": 1}, "method": "One abrupt interface between two stoichiometric slabs in vacuum, at 0 K, with the film strained to the substrate. Indices are on the axes of each space group's standard setting. Each crystal was relaxed beforehand in r²SCAN+rVV10 in VASP. The learned potential PET-MAD ranked its faces and endings, and with D3 chose the arrangement, and but for magnetic metals and some other magnets set the film's thinning and inner displacements and each slab's far face, which DFT holds as they are. r²SCAN+rVV10 in our DFT code (PAW, 480 eV, dipole correction) relaxed up to 6 Å on each side of the interface, and the same atoms of each slab alone, for up to three pairs of endings. The values are those of the pair with the highest work of separation less the cost of its two cuts, which is the potential's less what the bare slabs gain in DFT. Band edges are those of the unstrained bulk crystals in HSE06, plus any spin–orbit shift from r²SCAN in VASP, lined up by the atoms' potentials in each slab's middle, and followed to the interface along any field there.", "check_against_measurements": {"summary": "The valence offsets were compared with published measurements on 103 pairs, whatever face was measured, and the conduction offsets on 40, many of them derived from measured gaps. They were 0.91 and 0.93 eV off (root mean square). Half of the valence offsets were within 0.38 eV, but 19 missed by over 1 eV, and the worst by 3.9 eV. Sorted afterwards, those with a face that is said to be made neutral by a partly filled plane, or with a warning of a field, did no better than predicting no change, and those with a gap of over 6 eV were about 1.2 eV off. The work and the dipole are unchecked. About a fifth of the library was added after this comparison: most of its magnets, ordered alloys and semimetals, every crystal of over 24 atoms, and those with Pr, Nd or a noble gas.", "properties": {"valence offset": {"bar": "missed, with a mean error in a change of 0.92 eV, against a bar of 0.35 and 1.76 for predicting no change", "least_change_taken_as_resolved": "0.95 eV"}, "conduction offset": {"bar": "missed, with a mean error in a change of 0.70 eV, against a bar of 0.35 and 1.42 for predicting no change", "least_change_taken_as_resolved": "0.95 eV"}}}, "warnings": ["Nothing tests how far the two crystals would react in time, or whether this interface could be grown. Other faces, endings or oxygen contents can give very different values."], "caution": "Some of these results are doubtful; see the notes after them.", "substrate": {"formula": "Zn2V2O7", "space_group": "C2/m", "lattice_lengths_A": [6.448, 8.465, 4.968], "face": "(111)", "cells_in_the_ending": 1, "outer_planes_before_relaxing": "O, ZnVO at 0.5 Å, O at 0.8 Å, O at 1.1 Å", "on_the_relaxed_bare_face": "each element's outermost atom lies at a depth of 0.0 Å for O, 0.8 Å for Zn and 1.1 Å for V", "hse06_gap_eV": 3.45, "r2scan_rvv10_gap_without_spin_orbit_coupling_eV": 2.27, "spin_orbit_coupling_included": true, "bare_ionisation_energy_eV": 8.3, "bare_electron_affinity_eV": 4.85}, "film": {"formula": "TiO2", "space_group": "P4_2/mnm", "lattice_lengths_A": [4.587, 4.587, 2.957], "face": "(100)", "cells_in_the_ending": 1, "outer_planes_before_relaxing": "O, Ti at 0.9 Å, O at 1.8 Å, O at 2.3 Å", "on_the_relaxed_bare_face": "each element's outermost atom lies at a depth of 0.0 Å for O and 0.9 Å for Ti", "note": "The lattice lengths are the unstrained crystal's, and the bare levels the strained film's.", "hse06_gap_eV": 3.37, "r2scan_rvv10_gap_without_spin_orbit_coupling_eV": 2.21, "spin_orbit_coupling_included": false, "bare_ionisation_energy_eV": 8.37, "bare_electron_affinity_eV": 5.0}, "fit": "3 cells of TiO₂(100) on 1 of Zn₂V₂O₇(111), with [01-1] along [1-10], in 41.3 Å² and 138 atoms; the film is strained by +4.1% and −2.5% in the plane and −0.1% along its normal", "values": {"valence_offset_eV": 0.37, "conduction_offset_eV": 0.29, "work_of_separation_J_per_m2": 1.22, "shortest_distance_across_A": 1.96, "interface_dipole_eV": 0.44, "alignment": "staggered (type II), with the lower conduction edge in Zn₂V₂O₇ and the higher valence edge in TiO₂"}, "standard_errors": {}, "definitions": {"valence_offset_eV": "The film's valence edge less the substrate's.", "conduction_offset_eV": "The film's conduction edge less the substrate's.", "work_of_separation_J_per_m2": "The energy to part the interface into two relaxed slabs, with the film still strained.", "shortest_distance_across_A": "The shortest distance between an atom of the substrate and one of the film.", "interface_dipole_eV": "How far joining raises the film's levels against the substrate's, from where a common vacuum level puts them."}, "search": ["the learned potential PET-MAD, with D3's dispersion, relaxed 32 placings of 2 pairs of endings, and has a work of separation of 1.21 J/m² for this one", "Zn₂V₂O₇ ends, before relaxing and in one cell of its face, in O, ZnVO at 0.5 Å, O at 0.8 Å, O at 1.1 Å", "TiO₂ ends, before relaxing and in one cell of its face, in O, Ti at 0.9 Å, O at 1.8 Å, O at 2.3 Å"], "other_endings": ["in the same DFT with Zn₂V₂O₇ ending in O, ZnVO at 1.5 Å, O at 1.7 Å, O at 2.1 Å, which ranks 0.37 J/m² behind: valence offset +0.59 eV, conduction offset +0.51 eV, dipole +0.10 eV and work of separation 0.84 J/m², with a bare ionisation energy of 8.86 eV for Zn₂V₂O₇ and O–Zn nearest across (its joined cell's furthest atom, of O, moved 1.21 Å; less sure, for a field in a slab and a rearranged joined cell)"], "bonding": "shortest distance across 1.96 Å (O–Zn, the film's atom first); contacts within 1.17 times their covalent radii and 0.7 Å of both atoms' shortest: O–Zn 2.4 per nm² at 1.96 Å, Ti–O 7.3 per nm² at 2.03–2.27 Å, O–V 2.4 per nm² at 2.19 Å", "structure": {"cell_A": [[5.321, 0.0, 0.0], [-0.684, 7.763, 0.0], [0.0, 0.0, 50.4]], "symbols": "O O Zn V O O O V Zn O O O O Zn V O O O V Zn O O O O Zn V O O O V Zn O O O O Zn V O O O V Zn O O O O Zn V O O O V Zn O O O O Zn V O O O V Zn O O O Ti O O Ti O O Ti O O Ti O O Ti O O Ti O O Ti O O Ti O O Ti O O Ti O O Ti O O Ti O O Ti O O Ti O O Ti O O Ti O O Ti O O Ti O O Ti O O Ti O O Ti O O Ti O O Ti O O Ti O", "substrate_atoms": 66, "positions_from_the_learned_potential_A": [[0.59, 5.95, 6.79], [2.26, 1.52, 7.34], [0.44, 7.74, 7.57], [0.06, 4.72, 7.83], [4.37, 5.54, 8.85], [4.46, 3.29, 7.32], [4.71, 0.61, 8.05], [3.66, 1.91, 8.18], [2.53, 5.83, 9.02], [1.42, 4.2, 8.75], [1.44, 7.36, 9.31], [3.33, 2.22, 9.88], [2.7, 5.2, 10.88], [1.71, 3.33, 10.62], [1.62, 0.02, 10.92], [0.76, 1.49, 10.97], [-0.23, 6.61, 11.35], [-0.07, 3.88, 11.48], [4.16, 5.14, 11.73], [4.25, 1.88, 11.78], [2.9, 0.0, 12.04], [2.9, 3.3, 12.41], [3.81, 5.58, 13.36], [4.49, 1.11, 13.73], [2.46, 7.06, 13.88], [2.42, 3.78, 14.03], [1.36, 5.1, 14.15], [1.4, 2.43, 14.48], [0.76, 7.52, 14.81], [0.38, 1.08, 14.93], [-0.34, 5.56, 15.07], [3.63, 3.75, 15.22], [3.63, 7.04, 15.6], [-0.1, 1.56, 16.54], [-0.1, 4.85, 16.92], [3.87, 3.04, 17.07], [3.15, 7.52, 17.22], [2.77, 1.08, 17.33], [2.13, 6.17, 17.66], [2.17, 3.5, 17.99], [1.11, 4.82, 18.11], [1.07, 1.54, 18.26], [4.36, 7.49, 18.41], [5.04, 3.02, 18.78], [0.63, 5.3, 19.73], [1.28, 0.66, 20.17], [4.58, 6.71, 20.31], [4.68, 3.41, 20.43], [3.63, 4.75, 20.64], [3.66, 1.99, 20.75], [2.78, 7.09, 21.18], [2.57, 0.77, 21.27], [1.83, 5.17, 21.4], [0.8, 3.27, 21.27], [0.36, 6.43, 22.3], [2.05, 1.25, 22.88], [1.99, 4.37, 23.26], [0.8, 2.64, 23.43], [-0.21, 7.01, 23.79], [4.73, 0.47, 23.4], [4.34, 5.65, 24.69], [4.44, 3.48, 23.14], [3.36, 4.15, 24.2], [3.16, 0.89, 24.57], [0.82, 7.64, 25.06], [3.16, 2.75, 25.22], [3.38, 2.41, 43.61], [4.6, 3.49, 42.66], [4.79, 1.44, 41.87], [3.6, 4.14, 41.29], [1.98, 3.42, 40.42], [0.5, 2.55, 39.53], [3.16, 2.55, 39.03], [4.61, 3.24, 38.12], [4.59, 1.6, 37.22], [3.47, 4.18, 36.75], [1.95, 3.24, 35.84], [0.45, 2.56, 34.92], [3.11, 2.57, 34.46], [4.61, 3.24, 33.54], [4.59, 1.6, 32.64], [3.47, 4.18, 32.17], [1.95, 3.24, 31.25], [0.46, 2.56, 30.38], [3.13, 2.53, 29.85], [4.67, 3.31, 28.93], [4.7, 1.59, 28.08], [3.6, 4.14, 27.59], [2.02, 3.45, 26.74], [0.64, 2.42, 25.61], [-0.4, 5.0, 43.61], [0.82, 6.08, 42.66], [1.01, 4.03, 41.87], [-0.18, 6.73, 41.29], [3.52, 6.01, 40.42], [2.04, 5.13, 39.53], [4.7, 5.14, 39.03], [0.83, 5.83, 38.12], [0.81, 4.18, 37.22], [-0.3, 6.77, 36.75], [3.49, 5.83, 35.84], [2.0, 5.15, 34.92], [4.66, 5.16, 34.46], [0.83, 5.83, 33.54], [0.81, 4.18, 32.64], [-0.3, 6.77, 32.17], [3.49, 5.83, 31.25], [2.02, 5.14, 30.35], [4.69, 5.15, 29.87], [0.81, 5.96, 28.99], [0.89, 4.13, 28.1], [-0.17, 6.62, 27.5], [3.48, 6.1, 26.76], [2.16, 5.03, 25.81], [1.15, 7.59, 43.61], [3.05, 0.9, 42.66], [2.56, 6.62, 41.87], [2.05, 1.55, 41.29], [0.43, 0.84, 40.42], [3.59, 7.72, 39.53], [0.93, 7.73, 39.03], [3.06, 0.66, 38.12], [2.36, 6.77, 37.22], [1.93, 1.59, 36.75], [0.4, 0.65, 35.84], [3.54, 7.74, 34.92], [0.88, 7.75, 34.46], [3.06, 0.66, 33.54], [2.36, 6.77, 32.64], [1.93, 1.59, 32.17], [0.4, 0.65, 31.25], [3.56, 7.74, 30.35], [0.89, 7.74, 29.84], [3.1, 0.8, 28.98], [2.43, 6.72, 28.12], [2.05, 1.5, 27.53], [0.49, 0.9, 26.6], [4.22, 0.03, 25.98]], "relaxed_positions_A": [[0.59, 5.95, 6.79], [2.26, 1.52, 7.34], [0.44, 7.74, 7.57], [0.06, 4.72, 7.83], [4.37, 5.54, 8.85], [4.46, 3.29, 7.32], [4.71, 0.61, 8.05], [3.66, 1.91, 8.18], [2.53, 5.83, 9.02], [1.42, 4.2, 8.75], [1.44, 7.36, 9.31], [3.33, 2.22, 9.88], [2.7, 5.2, 10.88], [1.71, 3.33, 10.62], [1.62, 0.02, 10.92], [0.76, 1.49, 10.97], [-0.23, 6.61, 11.35], [-0.07, 3.88, 11.48], [4.16, 5.14, 11.73], [4.25, 1.88, 11.78], [2.9, 0.0, 12.04], [2.9, 3.3, 12.41], [3.81, 5.58, 13.36], [4.49, 1.11, 13.73], [2.46, 7.06, 13.88], [2.42, 3.78, 14.03], [1.36, 5.1, 14.15], [1.4, 2.43, 14.48], [0.76, 7.52, 14.81], [0.38, 1.08, 14.93], [-0.34, 5.56, 15.07], [3.63, 3.75, 15.22], [3.63, 7.04, 15.6], [-0.1, 1.56, 16.54], [-0.1, 4.85, 16.92], [3.87, 3.04, 17.07], [3.15, 7.52, 17.22], [2.77, 1.08, 17.33], [2.13, 6.17, 17.66], [2.17, 3.5, 17.99], [1.11, 4.82, 18.11], [1.07, 1.54, 18.26], [4.36, 7.49, 18.41], [5.04, 3.02, 18.78], [0.63, 5.3, 19.73], [1.29, 0.66, 20.16], [4.58, 6.71, 20.31], [4.68, 3.4, 20.43], [3.64, 4.74, 20.64], [3.66, 1.98, 20.75], [2.79, 7.08, 21.17], [2.57, 0.77, 21.27], [1.84, 5.16, 21.4], [0.81, 3.27, 21.26], [0.35, 6.43, 22.31], [2.06, 1.25, 22.87], [1.98, 4.38, 23.26], [0.79, 2.64, 23.4], [-0.22, 7.03, 23.79], [4.73, 0.49, 23.4], [4.32, 5.65, 24.68], [4.43, 3.48, 23.12], [3.36, 4.15, 24.19], [3.16, 0.89, 24.56], [0.83, 7.64, 25.06], [3.17, 2.75, 25.22], [3.38, 2.41, 43.61], [4.6, 3.49, 42.66], [4.79, 1.44, 41.86], [3.6, 4.14, 41.29], [1.98, 3.42, 40.41], [0.5, 2.55, 39.52], [3.16, 2.55, 39.03], [4.61, 3.24, 38.11], [4.59, 1.6, 37.21], [3.48, 4.18, 36.74], [1.95, 3.24, 35.83], [0.46, 2.57, 34.92], [3.12, 2.57, 34.45], [4.61, 3.24, 33.53], [4.59, 1.6, 32.63], [3.48, 4.18, 32.16], [1.95, 3.24, 31.25], [0.46, 2.55, 30.37], [3.13, 2.53, 29.84], [4.68, 3.37, 28.94], [4.7, 1.59, 28.08], [3.6, 4.14, 27.58], [2.01, 3.44, 26.73], [0.63, 2.43, 25.62], [-0.39, 5.0, 43.61], [0.82, 6.08, 42.66], [1.01, 4.03, 41.86], [-0.18, 6.73, 41.29], [3.53, 6.01, 40.41], [2.05, 5.13, 39.52], [4.7, 5.14, 39.03], [0.84, 5.83, 38.11], [0.81, 4.19, 37.21], [-0.3, 6.77, 36.74], [3.5, 5.83, 35.83], [2.0, 5.15, 34.92], [4.66, 5.16, 34.45], [0.84, 5.83, 33.53], [0.81, 4.19, 32.63], [-0.3, 6.77, 32.16], [3.5, 5.83, 31.25], [2.02, 5.14, 30.34], [4.69, 5.14, 29.87], [0.83, 6.0, 28.99], [0.89, 4.12, 28.09], [-0.18, 6.62, 27.5], [3.48, 6.09, 26.74], [2.16, 5.02, 25.8], [1.15, 7.59, 43.61], [3.05, 0.9, 42.66], [2.56, 6.62, 41.86], [2.05, 1.56, 41.29], [0.43, 0.84, 40.41], [3.59, 7.72, 39.52], [0.93, 7.73, 39.03], [3.06, 0.66, 38.11], [2.36, 6.77, 37.21], [1.93, 1.59, 36.74], [0.41, 0.66, 35.83], [3.55, 7.74, 34.92], [0.89, 7.75, 34.45], [3.06, 0.66, 33.53], [2.36, 6.77, 32.63], [1.93, 1.59, 32.16], [0.41, 0.66, 31.25], [3.55, 7.73, 30.34], [0.89, 7.73, 29.84], [3.15, 0.82, 28.96], [2.43, 6.72, 28.11], [2.05, 1.5, 27.52], [0.49, 0.89, 26.6], [4.22, 0.03, 25.97]], "largest_force_eV_per_A": 0.051}, "notes_on_the_results": {"warnings": ["The slab of TiO₂ carries a field, by which its levels are put 0.25 eV lower at the interface than in its middle. The values are less sure for that.", "The joined cell has rearranged, moving an atom of O in Zn₂V₂O₇ by 1.3 Å, and another search could end elsewhere.", "Alone, the slab of Zn₂V₂O₇ has rearranged, moving an atom of O by 1.3 Å, much as in the joined cell. Its bare levels are that slab's, and the work is measured against it."]}, "run_times": ["structure search with the learned potential PET-MAD and D3 (138 atoms): 334 s on 16 vCPUs (Intel Xeon).", "r²SCAN+rVV10 potentials and edges of a bulk crystal in our DFT code, 2 runs (6 to 11 atoms): 4 to 6 s each on 16 vCPUs (AMD EPYC).", "HSE06 band edges of a bulk crystal in our DFT code, 2 runs (6 to 11 atoms): 6 to 8 s each on 16 vCPUs (AMD EPYC).", "r²SCAN+rVV10 relaxation of a slab in our DFT code, 5 runs (66 to 138 atoms): 60 to 380 s each on 16 vCPUs (AMD EPYC).", "r²SCAN+rVV10 single point of a slab in our DFT code, 5 runs (66 to 138 atoms): 46 to 148 s each on 16 vCPUs (AMD EPYC, Intel Xeon)."]}